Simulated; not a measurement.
{"material": "F-43m SiC(110) on P2₁/m PbTi₃O₇(100)", "family": "junctions of semiconductors and insulators", "design": {"substrate": "PbTi3O7", "film": "SiC", "fit": 1}, "method": "One abrupt interface between two stoichiometric slabs in vacuum, at 0 K, with the film strained to the substrate. Indices are on the axes of each space group's standard setting. Each crystal was relaxed beforehand in r²SCAN+rVV10 in VASP. The learned potential PET-MAD ranked its faces and endings, and with D3 chose the arrangement, and but for magnetic metals and some other magnets set the film's thinning and inner displacements and each slab's far face, which DFT holds as they are. r²SCAN+rVV10 in our DFT code (PAW, 480 eV, dipole correction) relaxed up to 6 Å on each side of the interface, and the same atoms of each slab alone, for up to three pairs of endings. The values are those of the pair with the highest work of separation less the cost of its two cuts, which is the potential's less what the bare slabs gain in DFT. Band edges are those of the unstrained bulk crystals in HSE06, plus any spin–orbit shift from r²SCAN in VASP, lined up by the atoms' potentials in each slab's middle, and followed to the interface along any field there.", "check_against_measurements": {"summary": "The valence offsets were compared with published measurements on 103 pairs, whatever face was measured, and the conduction offsets on 40, many of them derived from measured gaps. They were 0.91 and 0.93 eV off (root mean square). Half of the valence offsets were within 0.38 eV, but 19 missed by over 1 eV, and the worst by 3.9 eV. Sorted afterwards, those with a face that is said to be made neutral by a partly filled plane, or with a warning of a field, did no better than predicting no change, and those with a gap of over 6 eV were about 1.2 eV off. The work and the dipole are unchecked. About a fifth of the library was added after this comparison: most of its magnets, ordered alloys and semimetals, every crystal of over 24 atoms, and those with Pr, Nd or a noble gas.", "properties": {"valence offset": {"bar": "missed, with a mean error in a change of 0.92 eV, against a bar of 0.35 and 1.76 for predicting no change", "least_change_taken_as_resolved": "0.95 eV"}, "conduction offset": {"bar": "missed, with a mean error in a change of 0.70 eV, against a bar of 0.35 and 1.42 for predicting no change", "least_change_taken_as_resolved": "0.95 eV"}}}, "known_limit": "Our DFT code often warns that a k-mesh, which is shifted off Γ, lacks the crystal's symmetry. For 107 bulk crystals with that warning, the HSE06 gaps were within 0.1 eV of VASP's. Its effect on the slabs is untested.", "warnings": ["Nothing tests how far the two crystals would react in time, or whether this interface could be grown. Other faces, endings or oxygen contents can give very different values."], "caution": "Some of these results are doubtful; see the notes after them.", "substrate": {"formula": "PbTi3O7", "space_group": "P2_1/m", "lattice_lengths_A": [6.585, 3.808, 10.722], "face": "(100)", "cells_in_the_ending": 1, "outer_planes_before_relaxing": "PbO, O at 1.0 Å, TiO₂ at 1.6 Å, Ti at 2.0 Å (the cut goes through a plane of Pb₂O, and leaves it partly filled, with PbO)", "on_the_relaxed_bare_face": "each element's outermost atom lies at a depth of 0.0 Å for Pb, 0.5 Å for O and 1.9 Å for Ti", "hse06_gap_eV": 3.29, "r2scan_rvv10_gap_without_spin_orbit_coupling_eV": 2.32, "spin_orbit_coupling_included": true, "bare_ionisation_energy_eV": 5.83, "bare_electron_affinity_eV": 2.54}, "film": {"formula": "SiC", "space_group": "F-43m", "lattice_lengths_A": [4.35, 4.35, 4.35], "face": "(110)", "cells_in_the_ending": 1, "outer_planes_before_relaxing": "SiC, SiC at 1.5 Å", "on_the_relaxed_bare_face": "each element's outermost atom lies at a depth of 0.0 Å for C and 0.2 Å for Si", "note": "The lattice lengths are the unstrained crystal's, and the bare levels the strained film's.", "hse06_gap_eV": 2.22, "r2scan_rvv10_gap_without_spin_orbit_coupling_eV": 1.68, "spin_orbit_coupling_included": false, "bare_ionisation_energy_eV": 6.78, "bare_electron_affinity_eV": 4.56}, "fit": "6 cells of SiC(110) on 2 of PbTi₃O₇(100), with [1-1-1] along [010], in 81.7 Å² and 276 atoms; the film is strained by +1.1% and +0.6% in the plane and −0.1% along its normal", "values": {"valence_offset_eV": 0.73, "conduction_offset_eV": -0.33, "work_of_separation_J_per_m2": 0.91, "shortest_distance_across_A": 1.72, "interface_dipole_eV": 1.69, "alignment": "straddling (type I), with the lower conduction edge in SiC and the higher valence edge in SiC"}, "standard_errors": {}, "definitions": {"valence_offset_eV": "The film's valence edge less the substrate's.", "conduction_offset_eV": "The film's conduction edge less the substrate's.", "work_of_separation_J_per_m2": "The energy to part the interface into two relaxed slabs, with the film still strained.", "shortest_distance_across_A": "The shortest distance between an atom of the substrate and one of the film.", "interface_dipole_eV": "How far joining raises the film's levels against the substrate's, from where a common vacuum level puts them."}, "search": ["the learned potential PET-MAD, with D3's dispersion, relaxed 32 placings, and has a work of separation of 0.95 J/m² for this one", "PbTi₃O₇ ends, before relaxing and in one cell of its face, in PbO, O at 1.0 Å, TiO₂ at 1.6 Å, Ti at 2.0 Å (the cut goes through a plane of Pb₂O, and leaves it partly filled, with PbO)", "SiC ends, before relaxing and in one cell of its face, in SiC, SiC at 1.5 Å"], "other_endings": [], "bonding": "shortest distance across 1.72 Å (Si–O, the film's atom first); contacts within 1.17 times their covalent radii and 0.7 Å of both atoms' shortest: Si–O 2.4 per nm² at 1.72–1.73 Å, C–Pb 2.4 per nm² at 2.47–2.58 Å, Si–Pb 2.4 per nm² at 2.88–2.94 Å", "structure": {"cell_A": [[7.616, 0.0, 0.0], [0.0, 10.722, 0.0], [0.0, 0.0, 51.2]], "symbols": "Pb O O O Ti O Ti O O Ti O O Ti O O Ti O Ti O O O Pb Pb O O O Ti O Ti O O Ti O O Ti O O Ti O Ti O O O Pb Pb O O O Ti O Ti O O Ti O O Ti O O Ti O Ti O O O Pb Pb O O O Ti O Ti O O Ti O O Ti O O Ti O Ti O O O Pb Pb O O O Ti O Ti O O Ti O O Ti O O Ti O Ti O O O Pb Pb O O O Ti O Ti O O Ti O O Ti O O Ti O Ti O O O Pb Si C Si C Si C Si C Si C Si C Si C Si C Si C Si C Si C Si C Si C Si C Si C Si C Si C Si C Si C Si C Si C Si C Si C Si C Si C Si C Si C Si C Si C Si C Si C Si C Si C Si C Si C Si C Si C Si C Si C Si C Si C Si C Si C Si C Si C Si C Si C Si C Si C Si C Si C Si C Si C Si C Si C Si C Si C Si C Si C Si C Si C Si C Si C Si C Si C Si C Si C Si C Si C Si C Si C Si C", "substrate_atoms": 132, "positions_from_the_learned_potential_A": [[2.68, 4.62, 6.67], [1.06, 6.36, 7.01], [0.9, 3.63, 7.67], [2.85, 0.63, 8.23], [2.87, 9.65, 8.47], [0.97, 9.14, 8.11], [0.98, 7.16, 8.56], [2.88, 7.55, 8.93], [0.95, 5.49, 9.55], [0.92, 3.53, 9.49], [2.83, 3.2, 9.64], [0.94, 1.58, 9.99], [2.84, 1.29, 10.13], [2.86, 9.93, 10.31], [0.96, 7.81, 10.86], [2.87, 8.14, 11.17], [2.86, 6.2, 11.51], [0.96, 5.78, 11.49], [0.94, 3.97, 11.52], [2.85, 1.45, 11.99], [2.86, 8.66, 12.85], [0.95, 0.26, 13.09], [2.86, 3.49, 13.18], [0.95, 5.81, 13.43], [0.95, 2.31, 14.22], [2.86, 10.49, 14.76], [2.86, 8.67, 14.79], [0.95, 8.26, 14.81], [0.95, 6.25, 15.14], [2.86, 6.67, 15.46], [0.95, 4.53, 15.96], [0.95, 2.54, 16.06], [2.86, 2.22, 16.23], [0.95, 0.59, 16.57], [2.86, 0.27, 16.73], [2.86, 9.01, 16.83], [0.95, 6.86, 17.33], [2.86, 7.28, 17.65], [2.86, 5.27, 17.99], [0.95, 4.86, 18.01], [0.95, 3.04, 18.03], [2.86, 0.5, 18.57], [2.86, 7.72, 19.37], [0.95, 10.04, 19.61], [2.86, 2.55, 19.7], [0.95, 4.88, 19.95], [0.95, 1.37, 20.73], [2.83, 9.55, 21.22], [2.86, 7.75, 21.28], [0.94, 7.34, 21.33], [0.95, 5.42, 21.6], [2.84, 5.75, 21.99], [0.99, 3.62, 22.49], [0.96, 1.56, 22.54], [2.86, 1.3, 22.68], [0.96, 10.41, 23.08], [2.88, 10.07, 23.2], [2.87, 8.07, 23.28], [0.94, 6.0, 24.07], [2.88, 6.45, 24.25], [2.83, 4.43, 24.67], [0.97, 3.91, 24.3], [0.99, 2.15, 24.62], [2.91, 10.31, 24.95], [3.2, 7.24, 25.85], [1.08, 0.29, 25.96], [6.48, 4.62, 6.67], [4.87, 6.36, 7.01], [4.71, 3.63, 7.67], [6.66, 0.63, 8.23], [6.68, 9.65, 8.47], [4.77, 9.14, 8.11], [4.79, 7.16, 8.56], [6.69, 7.55, 8.93], [4.76, 5.49, 9.55], [4.73, 3.53, 9.49], [6.64, 3.2, 9.64], [4.74, 1.58, 9.99], [6.65, 1.29, 10.13], [6.67, 9.93, 10.31], [4.77, 7.81, 10.86], [6.67, 8.14, 11.17], [6.67, 6.2, 11.51], [4.77, 5.78, 11.49], [4.75, 3.97, 11.52], [6.65, 1.45, 11.99], [6.66, 8.66, 12.85], [4.76, 0.26, 13.09], [6.66, 3.49, 13.18], [4.76, 5.81, 13.43], [4.76, 2.31, 14.22], [6.66, 10.49, 14.76], [6.66, 8.67, 14.79], [4.76, 8.26, 14.81], [4.76, 6.25, 15.14], [6.66, 6.67, 15.46], [4.76, 4.53, 15.96], [4.76, 2.54, 16.06], [6.66, 2.22, 16.23], [4.76, 0.59, 16.57], [6.66, 0.27, 16.73], [6.66, 9.01, 16.83], [4.76, 6.86, 17.33], [6.66, 7.28, 17.65], [6.66, 5.27, 17.99], [4.76, 4.86, 18.01], [4.76, 3.04, 18.03], [6.66, 0.5, 18.57], [6.66, 7.72, 19.37], [4.76, 10.04, 19.61], [6.66, 2.55, 19.7], [4.76, 4.88, 19.95], [4.77, 1.39, 20.75], [6.7, 9.53, 21.29], [6.65, 7.74, 21.32], [4.76, 7.33, 21.32], [4.76, 5.38, 21.63], [6.67, 5.74, 21.98], [4.72, 3.62, 22.49], [4.78, 1.56, 22.6], [6.68, 1.33, 22.7], [4.78, 10.37, 23.0], [6.69, 10.05, 23.26], [6.64, 8.06, 23.45], [4.75, 5.96, 23.86], [6.62, 6.31, 24.37], [6.67, 4.33, 24.52], [4.73, 3.87, 24.36], [4.71, 2.17, 24.55], [6.65, 10.47, 24.99], [6.3, 6.35, 26.18], [4.9, 9.13, 25.75], [0.67, 0.85, 44.31], [6.55, 1.08, 44.53], [5.88, 0.14, 43.08], [1.46, 1.95, 43.05], [0.8, 1.03, 41.48], [6.52, 1.03, 41.5], [5.88, 0.14, 39.96], [1.44, 1.93, 39.96], [0.8, 1.03, 38.43], [6.52, 1.03, 38.43], [5.88, 0.14, 36.89], [1.44, 1.92, 36.89], [0.8, 1.03, 35.36], [6.52, 1.03, 35.36], [5.88, 0.14, 33.82], [1.44, 1.92, 33.82], [0.81, 1.02, 32.3], [6.53, 1.04, 32.3], [5.88, 0.13, 30.81], [1.47, 1.93, 30.78], [0.84, 1.03, 29.26], [6.58, 1.12, 29.27], [5.79, 0.02, 28.09], [1.53, 1.96, 27.73], [0.67, 6.21, 44.31], [6.55, 6.44, 44.53], [5.88, 5.5, 43.08], [1.46, 7.31, 43.05], [0.8, 6.39, 41.48], [6.52, 6.39, 41.5], [5.88, 5.5, 39.96], [1.44, 7.29, 39.96], [0.8, 6.39, 38.43], [6.52, 6.39, 38.43], [5.88, 5.5, 36.89], [1.44, 7.29, 36.89], [0.8, 6.39, 35.36], [6.52, 6.39, 35.36], [5.88, 5.5, 33.82], [1.44, 7.29, 33.82], [0.8, 6.39, 32.29], [6.51, 6.39, 32.28], [5.87, 5.51, 30.73], [1.42, 7.27, 30.76], [0.74, 6.38, 29.2], [6.48, 6.39, 29.18], [5.83, 5.48, 27.58], [1.37, 7.29, 27.78], [3.21, 9.79, 44.31], [1.47, 10.01, 44.53], [0.8, 9.07, 43.08], [3.99, 0.16, 43.05], [3.34, 9.96, 41.48], [1.44, 9.96, 41.5], [0.8, 9.07, 39.96], [3.98, 0.14, 39.96], [3.34, 9.96, 38.43], [1.44, 9.97, 38.43], [0.8, 9.07, 36.89], [3.98, 0.14, 36.89], [3.34, 9.96, 35.36], [1.44, 9.97, 35.36], [0.8, 9.07, 33.82], [3.98, 0.14, 33.82], [3.34, 9.95, 32.28], [1.44, 9.97, 32.28], [0.79, 9.05, 30.76], [3.98, 0.12, 30.74], [3.33, 9.91, 29.17], [1.44, 9.98, 29.21], [0.67, 8.9, 27.85], [4.06, 0.18, 27.71], [3.21, 4.42, 44.31], [1.47, 4.65, 44.53], [0.8, 3.71, 43.08], [3.99, 5.52, 43.05], [3.34, 4.6, 41.48], [1.44, 4.6, 41.5], [0.8, 3.71, 39.96], [3.98, 5.5, 39.96], [3.34, 4.6, 38.43], [1.44, 4.61, 38.43], [0.8, 3.71, 36.89], [3.98, 5.5, 36.89], [3.34, 4.6, 35.36], [1.44, 4.61, 35.36], [0.8, 3.71, 33.82], [3.98, 5.5, 33.82], [3.35, 4.61, 32.29], [1.45, 4.61, 32.3], [0.81, 3.72, 30.79], [3.97, 5.5, 30.76], [3.38, 4.62, 29.18], [1.47, 4.62, 29.24], [0.68, 3.57, 27.96], [4.02, 5.44, 27.73], [5.75, 8.0, 44.31], [4.01, 8.22, 44.53], [3.34, 7.29, 43.08], [6.53, 9.1, 43.05], [5.88, 8.17, 41.48], [3.98, 8.18, 41.5], [3.34, 7.29, 39.96], [6.52, 9.08, 39.96], [5.88, 8.18, 38.43], [3.98, 8.18, 38.43], [3.34, 7.28, 36.89], [6.52, 9.07, 36.89], [5.88, 8.18, 35.36], [3.98, 8.18, 35.36], [3.34, 7.28, 33.82], [6.52, 9.07, 33.82], [5.87, 8.17, 32.29], [3.97, 8.17, 32.26], [3.32, 7.27, 30.69], [6.5, 9.07, 30.75], [5.82, 8.14, 29.18], [3.94, 8.14, 29.08], [3.12, 6.97, 27.53], [6.5, 9.16, 27.78], [5.75, 2.64, 44.31], [4.01, 2.86, 44.53], [3.34, 1.92, 43.08], [6.53, 3.74, 43.05], [5.88, 2.81, 41.48], [3.98, 2.82, 41.5], [3.34, 1.92, 39.96], [6.52, 3.72, 39.96], [5.88, 2.82, 38.43], [3.98, 2.82, 38.43], [3.34, 1.92, 36.89], [6.52, 3.71, 36.89], [5.88, 2.82, 35.36], [3.98, 2.82, 35.36], [3.34, 1.92, 33.82], [6.52, 3.71, 33.82], [5.89, 2.83, 32.29], [3.99, 2.82, 32.3], [3.37, 1.91, 30.79], [6.53, 3.73, 30.76], [5.93, 2.9, 29.17], [4.04, 2.84, 29.25], [3.3, 1.78, 27.99], [6.58, 3.79, 27.69]], "relaxed_positions_A": [[2.68, 4.62, 6.67], [1.06, 6.36, 7.01], [0.9, 3.63, 7.67], [2.85, 0.63, 8.23], [2.87, 9.65, 8.47], [0.97, 9.14, 8.11], [0.98, 7.16, 8.56], [2.88, 7.55, 8.93], [0.95, 5.49, 9.55], [0.92, 3.53, 9.49], [2.83, 3.2, 9.64], [0.94, 1.58, 9.99], [2.84, 1.29, 10.13], [2.86, 9.93, 10.31], [0.96, 7.81, 10.86], [2.87, 8.14, 11.17], [2.86, 6.2, 11.51], [0.96, 5.78, 11.49], [0.94, 3.97, 11.52], [2.85, 1.45, 11.99], [2.86, 8.66, 12.85], [0.95, 0.26, 13.09], [2.86, 3.49, 13.18], [0.95, 5.81, 13.43], [0.95, 2.31, 14.22], [2.86, 10.49, 14.76], [2.86, 8.67, 14.79], [0.95, 8.26, 14.81], [0.95, 6.25, 15.14], [2.86, 6.67, 15.46], [0.95, 4.53, 15.96], [0.95, 2.54, 16.06], [2.86, 2.22, 16.23], [0.95, 0.59, 16.57], [2.86, 0.27, 16.73], [2.86, 9.01, 16.83], [0.95, 6.86, 17.33], [2.86, 7.28, 17.65], [2.86, 5.27, 17.99], [0.95, 4.86, 18.01], [0.95, 3.04, 18.03], [2.86, 0.5, 18.57], [2.86, 7.72, 19.37], [0.95, 10.04, 19.61], [2.86, 2.55, 19.7], [0.95, 4.88, 19.95], [0.94, 1.38, 20.72], [2.82, 9.55, 21.22], [2.86, 7.75, 21.3], [0.94, 7.33, 21.33], [0.94, 5.41, 21.61], [2.84, 5.75, 21.99], [0.98, 3.63, 22.48], [0.94, 1.54, 22.55], [2.85, 1.29, 22.66], [0.94, 10.42, 23.09], [2.87, 10.08, 23.2], [2.87, 8.07, 23.28], [0.93, 6.0, 24.04], [2.87, 6.44, 24.25], [2.82, 4.43, 24.65], [0.96, 3.91, 24.3], [0.99, 2.15, 24.59], [2.9, 10.31, 24.94], [3.2, 7.21, 25.85], [1.07, 0.3, 25.99], [6.48, 4.62, 6.67], [4.87, 6.36, 7.01], [4.71, 3.63, 7.67], [6.66, 0.63, 8.23], [6.68, 9.65, 8.47], [4.77, 9.14, 8.11], [4.79, 7.16, 8.56], [6.69, 7.55, 8.93], [4.76, 5.49, 9.55], [4.73, 3.53, 9.49], [6.64, 3.2, 9.64], [4.74, 1.58, 9.99], [6.65, 1.29, 10.13], [6.67, 9.93, 10.31], [4.77, 7.81, 10.86], [6.67, 8.14, 11.17], [6.67, 6.2, 11.51], [4.77, 5.78, 11.49], [4.75, 3.97, 11.52], [6.65, 1.45, 11.99], [6.66, 8.66, 12.85], [4.76, 0.26, 13.09], [6.66, 3.49, 13.18], [4.76, 5.81, 13.43], [4.76, 2.31, 14.22], [6.66, 10.49, 14.76], [6.66, 8.67, 14.79], [4.76, 8.26, 14.81], [4.76, 6.25, 15.14], [6.66, 6.67, 15.46], [4.76, 4.53, 15.96], [4.76, 2.54, 16.06], [6.66, 2.22, 16.23], [4.76, 0.59, 16.57], [6.66, 0.27, 16.73], [6.66, 9.01, 16.83], [4.76, 6.86, 17.33], [6.66, 7.28, 17.65], [6.66, 5.27, 17.99], [4.76, 4.86, 18.01], [4.76, 3.04, 18.03], [6.66, 0.5, 18.57], [6.66, 7.72, 19.37], [4.76, 10.04, 19.61], [6.66, 2.55, 19.7], [4.76, 4.88, 19.95], [4.76, 1.4, 20.73], [6.7, 9.53, 21.28], [6.65, 7.75, 21.35], [4.76, 7.33, 21.32], [4.76, 5.37, 21.64], [6.67, 5.72, 21.97], [4.71, 3.62, 22.5], [4.77, 1.56, 22.59], [6.67, 1.33, 22.68], [4.77, 10.37, 22.98], [6.67, 10.03, 23.28], [6.64, 8.05, 23.42], [4.75, 5.96, 23.84], [6.6, 6.29, 24.39], [6.66, 4.33, 24.49], [4.7, 3.86, 24.38], [4.68, 2.16, 24.55], [6.61, 10.48, 24.99], [6.31, 6.34, 26.18], [4.87, 9.15, 25.81], [0.69, 0.84, 44.32], [6.57, 1.06, 44.54], [5.9, 0.13, 43.09], [1.48, 1.94, 43.06], [0.82, 1.02, 41.49], [6.54, 1.02, 41.51], [5.9, 0.13, 39.97], [1.46, 1.92, 39.97], [0.83, 1.02, 38.44], [6.54, 1.02, 38.44], [5.9, 0.12, 36.9], [1.46, 1.91, 36.9], [0.83, 1.02, 35.37], [6.54, 1.02, 35.37], [5.9, 0.12, 33.83], [1.46, 1.91, 33.83], [0.84, 1.01, 32.3], [6.55, 1.03, 32.3], [5.91, 0.11, 30.81], [1.5, 1.92, 30.79], [0.88, 1.02, 29.26], [6.62, 1.11, 29.27], [5.84, 0.03, 28.08], [1.57, 1.96, 27.75], [0.69, 6.2, 44.32], [6.57, 6.43, 44.54], [5.9, 5.49, 43.09], [1.48, 7.3, 43.06], [0.82, 6.38, 41.49], [6.54, 6.38, 41.51], [5.9, 5.49, 39.97], [1.46, 7.28, 39.97], [0.83, 6.38, 38.44], [6.54, 6.38, 38.44], [5.9, 5.48, 36.9], [1.46, 7.27, 36.9], [0.83, 6.38, 35.37], [6.54, 6.38, 35.37], [5.9, 5.48, 33.83], [1.46, 7.27, 33.83], [0.82, 6.38, 32.3], [6.54, 6.38, 32.29], [5.89, 5.5, 30.74], [1.45, 7.26, 30.76], [0.77, 6.37, 29.2], [6.51, 6.38, 29.18], [5.86, 5.47, 27.61], [1.39, 7.25, 27.75], [3.23, 9.77, 44.32], [1.49, 10.0, 44.54], [0.82, 9.06, 43.09], [4.02, 0.15, 43.06], [3.36, 9.95, 41.49], [1.46, 9.95, 41.51], [0.83, 9.06, 39.97], [4.0, 0.13, 39.97], [3.36, 9.95, 38.44], [1.46, 9.96, 38.44], [0.83, 9.06, 36.9], [4.0, 0.13, 36.9], [3.36, 9.95, 35.37], [1.46, 9.96, 35.37], [0.83, 9.06, 33.83], [4.0, 0.13, 33.83], [3.37, 9.93, 32.29], [1.46, 9.95, 32.29], [0.81, 9.03, 30.76], [4.0, 0.1, 30.75], [3.37, 9.9, 29.17], [1.48, 9.97, 29.2], [0.7, 8.87, 27.87], [4.1, 0.18, 27.71], [3.23, 4.41, 44.32], [1.49, 4.64, 44.54], [0.82, 3.7, 43.09], [4.02, 5.51, 43.06], [3.36, 4.59, 41.49], [1.46, 4.59, 41.51], [0.83, 3.7, 39.97], [4.0, 5.49, 39.97], [3.36, 4.59, 38.44], [1.46, 4.59, 38.44], [0.83, 3.7, 36.9], [4.0, 5.49, 36.9], [3.36, 4.59, 35.37], [1.46, 4.59, 35.37], [0.83, 3.7, 33.83], [4.0, 5.49, 33.83], [3.37, 4.6, 32.29], [1.48, 4.6, 32.31], [0.84, 3.71, 30.79], [4.0, 5.48, 30.76], [3.41, 4.59, 29.18], [1.5, 4.61, 29.24], [0.73, 3.58, 27.94], [4.03, 5.39, 27.69], [5.77, 7.99, 44.32], [4.03, 8.21, 44.54], [3.36, 7.27, 43.09], [6.55, 9.09, 43.06], [5.9, 8.16, 41.49], [4.0, 8.16, 41.51], [3.36, 7.27, 39.97], [6.54, 9.07, 39.97], [5.9, 8.17, 38.44], [4.0, 8.17, 38.44], [3.36, 7.27, 36.9], [6.54, 9.06, 36.9], [5.9, 8.17, 35.37], [4.0, 8.17, 35.37], [3.36, 7.27, 33.83], [6.54, 9.06, 33.83], [5.9, 8.16, 32.29], [4.0, 8.16, 32.27], [3.35, 7.25, 30.7], [6.52, 9.05, 30.76], [5.85, 8.12, 29.19], [3.97, 8.12, 29.07], [3.16, 6.96, 27.56], [6.53, 9.15, 27.79], [5.77, 2.63, 44.32], [4.03, 2.85, 44.54], [3.36, 1.91, 43.09], [6.55, 3.73, 43.06], [5.9, 2.8, 41.49], [4.0, 2.8, 41.51], [3.36, 1.91, 39.97], [6.54, 3.7, 39.97], [5.9, 2.8, 38.44], [4.0, 2.81, 38.44], [3.36, 1.91, 36.9], [6.54, 3.7, 36.9], [5.9, 2.8, 35.37], [4.0, 2.81, 35.37], [3.36, 1.91, 33.83], [6.54, 3.7, 33.83], [5.91, 2.82, 32.29], [4.02, 2.81, 32.3], [3.4, 1.9, 30.79], [6.56, 3.72, 30.76], [5.96, 2.87, 29.17], [4.07, 2.83, 29.26], [3.35, 1.8, 27.95], [6.6, 3.76, 27.67]], "largest_force_eV_per_A": 0.063}, "notes_on_the_results": {"warnings": ["PbTi₃O₇'s bare levels, and so the dipole, are those of its partly filled plane, and may be far from a real surface's. So may the line-up, where the crystals hardly bond.", "Alone, the slab of SiC has states deep in its gap, as a face that isn't fully reconstructed does. Its bare levels, the dipole and the work may therefore be far from a real surface's, and so may the line-up where the crystals hardly bond.", "The joined cell has rearranged, moving an atom of Pb in PbTi₃O₇ by 1.9 Å, and another search could end elsewhere.", "Alone, the slab of PbTi₃O₇ has rearranged, moving an atom of Pb by 1.9 Å, much as in the joined cell. Its bare levels are that slab's, and the work is measured against it."]}, "run_times": ["structure search with the learned potential PET-MAD and D3 (276 atoms): 648 s on 16 vCPUs (Intel Xeon).", "r²SCAN+rVV10 potentials and edges of a bulk crystal in our DFT code, 2 runs (2 to 22 atoms): 6 to 18 s each on 16 vCPUs (AMD EPYC, Intel Xeon).", "HSE06 band edges of a bulk crystal in our DFT code (22 atoms): 10 s on 60 vCPUs (AMD EPYC).", "HSE06 band edges of a bulk crystal in our DFT code (2 atoms): 8 s on 16 vCPUs (Intel Xeon).", "r²SCAN+rVV10 relaxation of a slab in our DFT code, 3 runs (132 to 276 atoms): 77 to 544 s each on 16 vCPUs (AMD EPYC, Intel Xeon).", "r²SCAN+rVV10 single point of a slab in our DFT code, 3 runs (132 to 276 atoms): 45 to 301 s each on 16 vCPUs (AMD EPYC, Intel Xeon)."]}